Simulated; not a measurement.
{"formula": "Ta6Mo2Os", "space_group": "C2/m", "property": "plasma frequency and Fermi velocity", "method": {"name": "r²SCAN", "program": "The DFT code and BoltzTraP2 26.3.1", "known_error": "In our tests on 28 metals, its plasma frequencies missed the measured ones by 13% in the median and were mostly too high, most of all in the magnets Fe and FeSn, at 1.7 and 2.6 times the measured."}, "notes": ["BoltzTraP2 interpolated the bands from 2806 irreducible k-points. The sums over the Fermi surface are at 300 K, without spin–orbit coupling. The plasma frequency is Drude's, unscreened. All electrons are taken to have one mean free path λ, which isn't calculated. Correlations that make electrons heavier are left out."], "structure": {"cell": {"a": 13.381, "b": 4.538, "c": 5.416, "beta": 112.52}, "sites": [["Ta", "4i", 0.1135, 0, 0.5467], ["Ta", "4i", 0.2202, 0, 0.1215], ["Ta", "4i", 0.447, 0, 0.2135], ["Mo", "4i", 0.3349, 0, 0.6689], ["Os", "2a", 0, 0, 0]], "relaxed_in": "r²SCAN", "starting_structure": "a guess, made by putting other elements into another crystal's structure, and relaxing or resizing it with learned potentials"}, "values": {"plasma_frequency_eV": 5.38, "rms_fermi_velocity_1e5_m_per_s": 6.52, "resistivity_times_mean_free_path_1e-16_ohm_m2": 11.6, "lowest_plasma_frequency_eV": 4.47, "highest_plasma_frequency_eV": 5.84, "resistivity_times_mean_free_path_along_best_axis_1e-16_ohm_m2": 10.1, "resistivity_times_mean_free_path_along_worst_axis_1e-16_ohm_m2": 16.5}, "ground_state": {"method": "r²SCAN", "program": "dft", "energy_above_hull_meV_per_atom": 0, "magnetic_order": "none"}, "notes_on_the_results": {"notes": ["The plasma frequency is 5.84 eV at 22° from [101], 5.71 along b and 4.47 at 23° from c, with a root mean square of 5.38. On their own k-mesh, these sums have 0.44 states per eV and atom at the Fermi level.", "The resistivity times λ is 10.1 × 10⁻¹⁶ Ω m² along b, 10.2 at 22° from [101] and 16.5 at 24° from c, with a harmonic mean of 11.6."]}, "run_times": {"this_property": ["r²SCAN single point with band energies, 8 runs (9 atoms, 320 k-points): from 8 s (bands at 138 k-points) to 34 s (bands at 320 k-points) on 16 vCPUs, summing to 3.1 min.", "BoltzTraP2, band interpolation and Boltzmann transport, 4 runs (9 atoms): from 9 s (7 bands, 138 irreducible k-points) to 39 s (7 bands, 2,806 irreducible k-points) on 4 vCPUs (Intel Xeon), summing to 70 s.", "Together these used 55 vCPU-minutes."]}}